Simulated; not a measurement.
{"material": "amorphous Si₅₇Ta₃₃Al₁₀ oxynitride with 17% N", "family": "silicate, aluminate and oxynitride glasses", "design": {"Al": 10, "Mg": 0, "Sr": 0, "La": 0, "Y": 0, "Sc": 0, "Ta": 33, "Ti": 0, "nitrogen": 17}, "nominal_atomic_percent": {"Si": 19.33, "Ta": 11.19, "Al": 3.39, "O": 54.86, "N": 11.24}, "method": "One small cell of this glass, which a learned potential quenched from the melt. r²SCAN in the DFT code relaxed the atoms without spin, in a cell whose volume the potential had set, and HSE06 was run on the result. A gap lies between a cell's highest filled and lowest empty levels at Γ, so tail and defect states count. The formation energy is from the elements' crystals and O₂ and N₂ molecules, with no correction. The quench is many orders of magnitude faster than any real melt's, and the glass has no hydrogen or pores, so a deposited film may be denser or lighter. This composition may crystallise, unmix or lose nitrogen when it is really melted.", "check_against_measurements": "None of these values has been checked against measurements.", "atoms_in_the_cell": {"Al": 2, "N": 9, "O": 44, "Si": 16, "Ta": 9}, "shows_crystalline_order": false, "formation_energy_ev_per_atom": -2.555, "r2scan_gap_ev": 3.241, "hse06_gap_ev": 4.229, "relaxation": {"converged": true, "steps": 9, "energy_change_ev": -0.318, "largest_force_left_ev_per_angstrom": 0.02}, "structure_from_the_learned_potential": {"cubic_cell_side_angstrom": 10.609, "positions_angstrom": {"Al": [[8.443, 2.712, 3.833], [4.513, 2.184, 8.953]], "N": [[9.857, 1.514, 9.081], [5.054, 8.624, 8.91], [8.111, 3.875, 9.894], [9.492, 6.945, 3.558], [8.702, 4.548, 4.098], [0.945, 4.36, 5.232], [0.553, 4.738, 2.058], [7.317, 6.742, 9.61], [8.705, 10.44, 7.116]], "O": [[2.53, 2.279, 4.294], [5.983, 10.156, 6.785], [5.684, 3.905, 0.944], [8.922, 9.436, 4.618], [0.261, 8.619, 6.284], [2.938, 0.179, 2.68], [1.698, 0.583, 6.103], [1.725, 3.026, 7.27], [5.464, 4.477, 3.529], [2.185, 5.718, 10.069], [6.042, 9.019, 0.444], [3.384, 9.474, 7.068], [1.881, 2.408, 1.827], [9.969, 2.62, 0.893], [4.693, 7.136, 3.668], [1.729, 0.262, 8.689], [3.41, 9.541, 0.339], [0.214, 4.009, 9.429], [6.991, 6.677, 4.574], [1.213, 6.727, 4.734], [5.713, 3.426, 8.628], [3.476, 5.325, 5.054], [3.352, 5.367, 2.348], [5.016, 0.792, 9.935], [7.854, 2.422, 7.58], [7.544, 5.857, 1.97], [3.841, 1.4, 7.555], [6.296, 9.219, 4.35], [7.816, 7.828, 7.134], [7.195, 2.66, 2.629], [9.959, 2.04, 6.226], [0.742, 0.07, 0.488], [9.679, 6.794, 8.25], [2.143, 5.682, 7.301], [7.731, 1.429, 4.843], [4.504, 2.234, 2.547], [0.766, 9.401, 3.121], [1.725, 7.713, 1.481], [3.198, 3.258, 9.515], [10.3, 2.518, 3.475], [5.156, 7.733, 6.231], [5.277, 6.42, 0.246], [7.603, 5.062, 7.516], [10.242, 9.409, 9.186]], "Si": [[2.015, 5.599, 5.694], [8.072, 6.507, 8.104], [2.697, 0.308, 7.358], [3.006, 1.785, 2.853], [8.021, 6.016, 3.551], [9.123, 1.428, 7.505], [5.738, 3.256, 2.442], [9.63, 3.016, 9.968], [4.278, 5.564, 3.675], [5.95, 7.686, 10.052], [7.261, 3.676, 8.372], [4.852, 9.837, 10.205], [0.394, 2.994, 2.049], [4.93, 8.995, 7.25], [5.78, 7.742, 4.727], [0.344, 0.24, 9.51]], "Ta": [[10.471, 8.418, 4.386], [7.432, 10.363, 5.498], [1.944, 9.681, 1.523], [1.121, 2.383, 5.624], [6.894, 5.239, 0.332], [1.96, 5.896, 1.256], [10.5, 5.225, 3.87], [9.542, 8.708, 7.582], [1.924, 4.295, 8.687]]}}, "structure_relaxed_by_dft": {"cubic_cell_side_angstrom": 10.609, "positions_angstrom": {"Al": [[8.394, 2.674, 3.844], [4.571, 2.207, 8.929]], "N": [[9.873, 1.533, 9.075], [5.087, 8.66, 8.898], [8.126, 3.902, 9.869], [9.466, 6.875, 3.659], [8.629, 4.489, 4.119], [0.936, 4.38, 5.287], [0.541, 4.753, 2.092], [7.295, 6.732, 9.587], [8.718, 10.405, 7.123]], "O": [[2.491, 2.332, 4.275], [5.959, 10.171, 6.735], [5.652, 3.891, 0.922], [8.981, 9.41, 4.631], [0.28, 8.595, 6.284], [2.879, 0.199, 2.691], [1.717, 0.641, 6.128], [1.668, 3.014, 7.284], [5.45, 4.453, 3.503], [2.206, 5.675, 10.129], [5.995, 9.003, 0.469], [3.38, 9.519, 7.082], [1.864, 2.417, 1.79], [9.944, 2.626, 0.896], [4.704, 7.125, 3.645], [1.788, 0.343, 8.713], [3.399, 9.595, 0.332], [0.23, 4.004, 9.441], [6.946, 6.609, 4.628], [1.249, 6.753, 4.71], [5.744, 3.492, 8.64], [3.473, 5.312, 5.028], [3.356, 5.36, 2.332], [5.029, 0.806, 9.925], [7.841, 2.403, 7.573], [7.559, 5.827, 1.989], [3.888, 1.447, 7.525], [6.373, 9.164, 4.342], [7.841, 7.865, 7.152], [7.173, 2.635, 2.613], [9.935, 2.016, 6.222], [0.774, 0.101, 0.493], [9.684, 6.793, 8.249], [2.182, 5.688, 7.293], [7.7, 1.364, 4.839], [4.487, 2.201, 2.519], [0.746, 9.364, 3.099], [1.721, 7.718, 1.464], [3.211, 3.268, 9.441], [10.292, 2.562, 3.483], [5.106, 7.752, 6.205], [5.304, 6.42, 0.271], [7.634, 5.072, 7.476], [10.311, 9.44, 9.188]], "Si": [[2.024, 5.62, 5.681], [8.07, 6.514, 8.095], [2.734, 0.367, 7.362], [2.974, 1.815, 2.849], [7.975, 5.972, 3.591], [9.105, 1.4, 7.508], [5.718, 3.238, 2.412], [9.618, 3.038, 9.965], [4.283, 5.559, 3.66], [5.953, 7.692, 10.037], [7.293, 3.707, 8.343], [4.871, 9.854, 10.199], [0.383, 3.018, 2.039], [4.913, 9.01, 7.241], [5.772, 7.728, 4.722], [0.389, 0.278, 9.502]], "Ta": [[10.486, 8.37, 4.389], [7.45, 10.3, 5.53], [1.946, 9.683, 1.522], [1.08, 2.381, 5.628], [6.87, 5.227, 0.354], [1.938, 5.904, 1.288], [10.443, 5.149, 3.925], [9.614, 8.67, 7.624], [1.931, 4.306, 8.672]]}}, "run_times": ["a learned potential's quench at 7 K/ps in LAMMPS, 4 melts to a run, 4 runs (398 to 401 atoms): 3,116 to 3,904 s each on 4 vCPUs (AMD EPYC).", "a learned potential's quench of 6 small cells in LAMMPS (80 atoms): 336 s on 4 vCPUs (AMD EPYC).", "r²SCAN relaxation, 6 runs (80 to 82 atoms): 40 to 164 s each on 16 vCPUs (Intel Xeon).", "r²SCAN single point, 6 runs (80 to 82 atoms): 12 to 18 s each on 16 vCPUs (Intel Xeon).", "HSE06 single point, 6 runs (80 to 82 atoms): 20 to 60 s each on 16 vCPUs (Intel Xeon)."]}